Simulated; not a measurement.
{"title": "Diffusion of Ar through W, as an interstitial", "series": ["Ar in elemental metals, between the sites", "Light impurities in W, between the sites"], "method": "Plane-wave PAW DFT in VASP 6.6.1, in a neutral periodic cell of the ideal crystal, of fixed size, with no spin–orbit coupling. The supercells have no spin, though PBEsol tested the guest's main structures for a moment. The learned potentials PET-OMat-S 1.0 and PET-MAD-S 1.6 proposed structures and shaped the optimiser's steps, and give none of the values. r²SCAN relaxed them with quicker settings: a coarse 2×2×2 k-mesh, a smearing of 0.2 eV, a cutoff of 400 eV, and softer PAW datasets, some with fewer semicore shells. Those also gave the guest's force constants, by central differences with the host held still. Its final energies are single points at 500 eV, with the recommended or harder datasets, on a 5×5×5 mesh in the coarse mesh's density (Harris's energy), extrapolated from a smearing of 0.1 eV to none. For those each structure was given any symmetry that it had within 0.1 Å, and stretched to those datasets' lattice, which was relaxed at 800 eV. r²SCAN+rVV10, PBEsol and RPBE gave single points at those structures on the coarse mesh, stretched to each one's own lattice (for r²SCAN+rVV10 only to first order, by the pressure), and take r²SCAN's correction for the mesh and its force constants. Each relaxed its own gases and elements.", "search": "Between them the potentials found 5 forms and tried 63 paths. r²SCAN's runs on those that could matter numbered 9 for single points, 1 for relaxations and 11 for searches for saddles. Each new saddle that converged was followed down to its ends. Twenty random cases were searched again, harder and from another seed but with the same potentials. They gave no path that was over 0.02 eV (1%) lower. The guest may push out a host atom that stays near, but the crystal has no other defect. In a real film, grain boundaries are often much faster than the lattice.", "definitions": "A migration barrier is the highest saddle of the lowest path found on which the guest can travel without end in those directions, over its lowest form. Directions are on the conventional cell's three axes. The diffusivity is a lone interstitial's, from harmonic transition-state theory for each hop found, summed over the crystal's network of them. It counts only the guest's own vibrations, and leaves out the host's, tunnelling, recrossing, expansion, melting and changes of phase. The theory fails where a barrier is under a few kT, and an error of 0.1 eV is 0.75 decades at 400 °C. The activation energy and D₀ are those of the tangent to ln D against 1/kT. The permeability is the interstitials' steady flux times a film's thickness, with 1 bar of each named gas on one side and no guest on the other. It assumes a dilute solution, surfaces in equilibrium with the gases, and that no compound of the guest forms, so under a reactive gas it's only a coefficient, to be scaled down to the guest's real activity. A relaxation volume is the defect's swelling of the crystal at a fixed shape: the rise in the cell's pressure times its volume, over the bulk modulus for an even scaling of the perfect crystal. A free crystal's can differ much where the crystal is anisotropic or its atoms shift under pressure, and a small one even in sign. The strain energy is roughly what the even swelling would release, and hasn't been taken off.", "known_errors": "We found no sound measurement for this sort of guest and host, so these values are unchecked. In tests, a still finer mesh moved barriers by up to 0.04 eV (3%) in eight cases, harder datasets at 600 eV by up to 0.01 eV (1%) in six, and a self-consistent density by as much in five. The fine mesh's own correction can be 0.2 eV (about 10%), so the path that the coarse one chose may not be quite the lowest. The cell's size wasn't tested. Relaxation volumes come from the coarse mesh, and were up to 12% off for five interstitials, and probably about 20% for copper's vacancy, though one doubtful test gave 50%. A hop that seemed to lie well under the highest had only one single point, which can miss its top.", "doubts": ["Some of these results are doubtful; see the notes after them."], "host": {"name": "W", "structure": "body-centred cubic", "space_group": "Im-3m (229)", "r²SCAN lattice constants, Å": [3.173, 3.173, 3.173], "r²SCAN bulk modulus, under a uniform stretch with no relaxation, GPa": 321, "supercell": "108 sites, about 13 Å or more from their images"}, "traps": "In r²SCAN, a vacancy binds this guest by 8.94 eV. With vacancies in equilibrium, r²SCAN has only about 10^-41 of the guests as interstitials at 400 °C. So a measured diffusivity would be that much lower, unless the guest moves faster with vacancies, which wasn't calculated. Such traps lower the effective diffusivity, but not the steady permeation by interstitials.", "values": {"migration barrier in all three dimensions, eV": {"static": {"r²SCAN": 0.31, "r²SCAN+rVV10": 0.3, "PBEsol": 0.27, "RPBE": 0.29}, "with zero-point energies": {"r²SCAN": 0.29, "r²SCAN+rVV10": 0.29, "PBEsol": 0.26, "RPBE": 0.27}}, "agreement": "r²SCAN, r²SCAN+rVV10, PBEsol and RPBE put the lowest static barrier from 0.27 to 0.31 eV, a spread of 13% of r²SCAN's value.", "diffusivity": {"log₁₀ D, with D in m²/s": {"100 °C": {"r²SCAN": -11.2, "r²SCAN+rVV10": -11.2, "PBEsol": -10.8, "RPBE": -10.9}, "400 °C": {"r²SCAN": -9.4, "r²SCAN+rVV10": -9.4, "PBEsol": -9.2, "RPBE": -9.2}, "800 °C": {"r²SCAN": -8.5, "r²SCAN+rVV10": -8.5, "PBEsol": -8.4, "RPBE": -8.4}}, "activation energy at 400 °C, eV": {"r²SCAN": 0.3, "r²SCAN+rVV10": 0.3, "PBEsol": 0.27, "RPBE": 0.28}, "log₁₀ D₀ at 400 °C, with D₀ in m²/s": {"r²SCAN": -7.1, "r²SCAN+rVV10": -7.1, "PBEsol": -7.1, "RPBE": -7.1}}, "log₁₀ of the permeability, in atoms m⁻¹ s⁻¹": {"under Ar": {"100 °C": {"r²SCAN": -197.8, "r²SCAN+rVV10": -196.7, "PBEsol": -184.6, "RPBE": -195.2}, "400 °C": {"r²SCAN": -103.0, "r²SCAN+rVV10": -102.4, "PBEsol": -95.7, "RPBE": -101.5}, "800 °C": {"r²SCAN": -59.0, "r²SCAN+rVV10": -58.6, "PBEsol": -54.4, "RPBE": -58.1}}}}, "the lowest form, in r²SCAN": {"form": "The guest lies 1.77 Å from the nearest site, which is one of W.", "guest's nearest atoms' distances, Å": {"W": [2.19, 2.19, 2.19, 2.19]}, "guest's Bader charge, e": -0.61, "guest's Bader volume, Å³": 11.5, "quanta of the guest's vibrations, meV": [42, 57, 57], "relaxation volume, Å³": 21.0, "strain energy of the fixed cell, eV": 0.26, "atoms around the guest (x y z from it, Å)": "W 0.00 -1.95 -1.00; W -1.95 0.00 1.00; W 0.00 1.95 -1.00; W 1.95 0.00 1.00; W 0.00 1.61 2.43; W 0.00 -1.61 2.43; W 1.61 0.00 -2.43; W -1.61 0.00 -2.43"}, "the highest saddle for travel in all three dimensions, in r²SCAN": {"on a hop in which": "the guest moves 1.12 Å", "form": "The guest lies 1.61 Å from the nearest site, which is one of W.", "guest's nearest atoms' distances, Å": {"W": [2.16, 2.16, 2.18, 2.47, 2.47]}, "guest's Bader charge, e": -0.61, "guest's Bader volume, Å³": 11.6, "quanta of the guest's vibrations across the path, meV": [56, 63], "relaxation volume, Å³": 20.8, "strain energy of the fixed cell, eV": 0.25, "atoms around the guest (x y z from it, Å)": "W -2.00 -0.58 0.58; W 2.00 -0.58 0.58; W 0.00 1.54 -1.54; W 0.00 -2.17 -1.17; W 0.00 1.17 2.17; W 0.00 -2.08 2.08; W 1.60 -0.45 -2.74; W 1.60 2.74 0.45; W -1.60 2.74 0.45; W -1.60 -0.45 -2.74"}, "path": {"about": "These hops can be repeated without end, with any steps between forms that differ by under 0.35 Å, which are taken to have no barrier and aren't listed. Energies here are r²SCAN's with the quicker settings, which can be 0.1 eV or more off, over form A, which is the lowest. A form with no energy wasn't fully relaxed in DFT, and its shape may be a learned potential's.", "forms": {"A": {"energy, eV": 0.0, "form": "The guest lies 1.77 Å from the nearest site, which is one of W.", "guest's nearest atoms' distances, Å": {"W": [2.19, 2.19, 2.19, 2.19]}}}, "hops": [{"from": "A", "to": "A", "in which": "the guest moves 1.12 Å", "top, eV": 0.25}]}, "notes_on_the_results": {"doubts": ["The fixed cell holds 0.26 eV of strain with the lowest interstitial, and in a larger one its energy would probably be lower by half of that or more.", "The fixed cell holds 0.25 eV of strain with the highest saddle, and in a larger one its energy would probably be lower by half of that or more."]}, "run_times": ["a perfect crystal, relaxed in r²SCAN in VASP, 3 runs (1 atoms): 56 to 120 s each on 32 vCPUs (AMD EPYC).", "a perfect crystal, relaxed in PBEsol in VASP, 2 runs (1 atoms): 42 to 55 s each on 32 vCPUs (AMD EPYC).", "a perfect crystal, relaxed in RPBE in VASP, 2 runs (1 atoms): 82 to 168 s each on 32 vCPUs (AMD EPYC, Intel Xeon).", "a perfect crystal, relaxed in r²SCAN+rVV10 in VASP, 2 runs (1 atoms): 68 to 73 s each on 32 vCPUs (AMD EPYC).", "a reference gas, relaxed in r²SCAN in VASP, with its vibrations (1 atoms): 55 s on 16 vCPUs (AMD EPYC).", "a reference gas, relaxed in PBEsol in VASP, with its vibrations (1 atoms): 25 s on 16 vCPUs (Intel Xeon).", "a reference gas, relaxed in RPBE in VASP, with its vibrations (1 atoms): 31 s on 16 vCPUs (AMD EPYC).", "a reference gas, relaxed in r²SCAN+rVV10 in VASP, with its vibrations (1 atoms): 80 s on 16 vCPUs (Intel Xeon).", "single points in r²SCAN and r²SCAN+rVV10 in VASP, with Bader charges by critic2, and r²SCAN's levels on the fine mesh, 3 runs (108 to 109 atoms): 3,841 to 8,754 s each on 32 vCPUs (AMD EPYC, Intel Xeon).", "a PBEsol single point in VASP, on the coarse mesh, 3 runs (108 to 109 atoms): 1,157 to 1,577 s each on 16 vCPUs (Intel Xeon).", "a RPBE single point in VASP, on the coarse mesh, 3 runs (108 to 109 atoms): 1,364 to 1,613 s each on 16 vCPUs (AMD EPYC).", "a search for forms and paths with the learned potential PET-OMat-S 1.0, which only proposes structures (109 atoms): 646 s on 8 vCPUs (AMD EPYC).", "a search for forms and paths with the learned potential PET-MAD-S 1.6, which only proposes structures (109 atoms): 609 s on 8 vCPUs (AMD EPYC).", "the choice of the next runs, with any further paths from the learned potential PET-OMat-S 1.0, 11 runs: 1 to 10 s each on 4 vCPUs (AMD EPYC, Intel Xeon).", "a r²SCAN single point in VASP, to screen a proposed structure, 9 runs (109 atoms): 990 to 2,149 s each on 16 vCPUs (AMD EPYC, Intel Xeon).", "a r²SCAN relaxation in VASP, with the guest's force constants (109 atoms): 6,173 s on 32 vCPUs (AMD EPYC).", "a r²SCAN search for a saddle in VASP, with the guest's force constants and a descent to its ends, 6 runs (109 atoms): 4,261 to 17,159 s each on 32 vCPUs (AMD EPYC, Intel Xeon).", "a r²SCAN search for a saddle in VASP, from an elastic band, with the guest's force constants and a descent to its ends, 5 runs (109 atoms): 6,014 to 19,228 s each on 32 vCPUs (AMD EPYC, Intel Xeon).", "PBEsol single points in VASP, with and without spin, 2 runs (109 atoms): 3,228 to 3,303 s each on 16 vCPUs (AMD EPYC, Intel Xeon)."]}